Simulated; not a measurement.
{"series": "Ordered monolayers: R = dodecyl; bare hexagonal La₂O₃(0001); 2.99 molecules per nm²", "what_changes": "the head", "about": "These values are gathered from the members' own records, and the series may have further members that aren't given here. A pair of members is compared in the methods that have both. The methods disagree on it if two put it in opposite orders, each by more than any stated margin, and it's otherwise too close to tell if one is within that margin. Signs are counted likewise. A percentage is null where the mean size is within the margin. Agreement between methods doesn't show that they're right.", "quantities": [{"quantity": "the energy of the equation, per molecule, in eV", "methods_and_checks": ["Plane-wave PAW DFT in VASP 6.6.1, at 0 K with no vibrations. rev-vdW-DF2 relaxed the structures, and r²SCAN+rVV10, optB88-vdW and BEEF-vdW are single points on those. These calculations missed our marks against measured monolayers, as their changes of work function are off by 69 to 87%, mostly too negative, and their energies are unchecked. A second, harder search of 55 random layers found a packing over 0.1 eV lower for 3 of them, by up to 0.3 eV (16%). It moved their changes of work function, which depend strongly on the packing, by about 0.14 eV (12%) on average, and by up to 1.6 eV."], "members": [{"member": "R–COOH → RCOO* + H*", "note": "One of the face's O has moved by 1.1 Å under the layer, and the values include that change of the face.", "rev-vdW-DF2": -2.73, "r²SCAN+rVV10": -2.97, "optB88-vdW": -3.25, "BEEF-vdW": -2.31}, {"member": "R–NH₂ → RNH₂*", "rev-vdW-DF2": -1.6, "r²SCAN+rVV10": -1.67, "optB88-vdW": -2.07, "BEEF-vdW": -1.26}, {"member": "R–OH → RO* + H*", "note": "One of the face's O has moved by 2.2 Å under the layer, and the values include that change of the face.", "rev-vdW-DF2": -2.01, "r²SCAN+rVV10": -2.21, "optB88-vdW": -2.47, "BEEF-vdW": -1.53}, {"member": "R–PO(OH)₂ → RPO₃H* + H*", "note": "Protons moved as it relaxed. In each cell the molecules have given 4 to the face, where by the equation they give 2. The values are of the relaxed structure. One of the face's La has moved by 1.2 Å under the layer, and the values include that change of the face.", "rev-vdW-DF2": -4.45, "r²SCAN+rVV10": -4.85, "optB88-vdW": -4.99, "BEEF-vdW": -3.83}, {"member": "R–SH → RS* + H*", "note": "One of the face's O has moved by 1.2 Å under the layer, and the values include that change of the face.", "rev-vdW-DF2": -1.98, "r²SCAN+rVV10": -2.22, "optB88-vdW": -2.4, "BEEF-vdW": -1.51}, {"member": "R–SO₃H → RSO₃* + H*", "note": "One of the face's O has moved by 1.1 Å under the layer, and the values include that change of the face.", "rev-vdW-DF2": -3.46, "r²SCAN+rVV10": -3.78, "optB88-vdW": -3.99, "BEEF-vdW": -3.04}], "agreement": {"margin": 0.1, "all methods": {"on_each_member's_sign": {"agree": 6, "disagree": 0}, "on_each_pair's_order": {"agree": 14, "disagree": 0, "too_close_to_tell": 1}}, "r²SCAN+rVV10 against rev-vdW-DF2": {"on_each_member's_sign": {"agree": 6, "disagree": 0}, "on_each_pair's_order": {"agree": 14, "disagree": 0, "too_close_to_tell": 1}, "mean_difference": -0.245, "mean_absolute_difference_as_percent_of_the_mean_size": 9.1, "mean_absolute_difference_in_changes_between_members_as_percent_of_their_mean_size": 10.4}, "optB88-vdW against rev-vdW-DF2": {"on_each_member's_sign": {"agree": 6, "disagree": 0}, "on_each_pair's_order": {"agree": 14, "disagree": 0, "too_close_to_tell": 1}, "mean_difference": -0.49, "mean_absolute_difference_as_percent_of_the_mean_size": 18.1, "mean_absolute_difference_in_changes_between_members_as_percent_of_their_mean_size": 4.4}, "BEEF-vdW against rev-vdW-DF2": {"on_each_member's_sign": {"agree": 6, "disagree": 0}, "on_each_pair's_order": {"agree": 14, "disagree": 0, "too_close_to_tell": 1}, "mean_difference": 0.458, "mean_absolute_difference_as_percent_of_the_mean_size": 16.9, "mean_absolute_difference_in_changes_between_members_as_percent_of_their_mean_size": 8.4}}}, {"quantity": "the change of work function, in eV", "methods_and_checks": ["Plane-wave PAW DFT in VASP 6.6.1, at 0 K with no vibrations. rev-vdW-DF2 relaxed the structures, and r²SCAN+rVV10, optB88-vdW and BEEF-vdW are single points on those. These calculations missed our marks against measured monolayers, as their changes of work function are off by 69 to 87%, mostly too negative, and their energies are unchecked. A second, harder search of 55 random layers found a packing over 0.1 eV lower for 3 of them, by up to 0.3 eV (16%). It moved their changes of work function, which depend strongly on the packing, by about 0.14 eV (12%) on average, and by up to 1.6 eV."], "members": [{"member": "R–COOH → RCOO* + H*", "note": "One of the face's O has moved by 1.1 Å under the layer, and the values include that change of the face.", "rev-vdW-DF2": -0.92, "r²SCAN+rVV10": -0.89, "optB88-vdW": -0.92, "BEEF-vdW": -0.83}, {"member": "R–NH₂ → RNH₂*", "rev-vdW-DF2": -1.14, "r²SCAN+rVV10": -1.12, "optB88-vdW": -1.14, "BEEF-vdW": -1.14}, {"member": "R–OH → RO* + H*", "note": "One of the face's O has moved by 2.2 Å under the layer, and the values include that change of the face.", "rev-vdW-DF2": -0.97, "r²SCAN+rVV10": -0.91, "optB88-vdW": -0.96, "BEEF-vdW": -0.89}, {"member": "R–PO(OH)₂ → RPO₃H* + H*", "note": "Protons moved as it relaxed. In each cell the molecules have given 4 to the face, where by the equation they give 2. The values are of the relaxed structure. One of the face's La has moved by 1.2 Å under the layer, and the values include that change of the face.", "rev-vdW-DF2": -0.6, "r²SCAN+rVV10": -0.51, "optB88-vdW": -0.59, "BEEF-vdW": -0.48}, {"member": "R–SH → RS* + H*", "note": "One of the face's O has moved by 1.2 Å under the layer, and the values include that change of the face.", "rev-vdW-DF2": -0.25, "r²SCAN+rVV10": -0.19, "optB88-vdW": -0.23, "BEEF-vdW": -0.14}, {"member": "R–SO₃H → RSO₃* + H*", "note": "One of the face's O has moved by 1.1 Å under the layer, and the values include that change of the face.", "rev-vdW-DF2": -0.68, "r²SCAN+rVV10": -0.62, "optB88-vdW": -0.68, "BEEF-vdW": -0.58}], "agreement": {"margin": 0.3, "all methods": {"on_each_member's_sign": {"agree": 5, "disagree": 0, "too_close_to_tell": 1}, "on_each_pair's_order": {"agree": 9, "disagree": 0, "too_close_to_tell": 6}}, "r²SCAN+rVV10 against rev-vdW-DF2": {"on_each_member's_sign": {"agree": 5, "disagree": 0, "too_close_to_tell": 1}, "on_each_pair's_order": {"agree": 9, "disagree": 0, "too_close_to_tell": 6}, "mean_difference": 0.0533, "mean_absolute_difference_as_percent_of_the_mean_size": 7.0, "mean_absolute_difference_in_changes_between_members_as_percent_of_their_mean_size": 7.6}, "optB88-vdW against rev-vdW-DF2": {"on_each_member's_sign": {"agree": 5, "disagree": 0, "too_close_to_tell": 1}, "on_each_pair's_order": {"agree": 9, "disagree": 0, "too_close_to_tell": 6}, "mean_difference": 0.00667, "mean_absolute_difference_as_percent_of_the_mean_size": 0.9, "mean_absolute_difference_in_changes_between_members_as_percent_of_their_mean_size": 2.4}, "BEEF-vdW against rev-vdW-DF2": {"on_each_member's_sign": {"agree": 5, "disagree": 0, "too_close_to_tell": 1}, "on_each_pair's_order": {"agree": 9, "disagree": 0, "too_close_to_tell": 6}, "mean_difference": 0.0833, "mean_absolute_difference_as_percent_of_the_mean_size": 11.0, "mean_absolute_difference_in_changes_between_members_as_percent_of_their_mean_size": 12.1}}}]}